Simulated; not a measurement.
{"property": "local vibrational modes of a defect", "host": "cuprite Cu₂O", "formula": "Cu2O", "defect": "Cl on a site of O paired with an interstitial H", "symbol": "Cl_O–H_i", "charge": "-2", "space_group_of_the_host": "Pn-3m", "series": ["Local modes of an interstitial H paired with another defect, in cuprite Cu₂O", "Local modes of Cl_O–H_i in cuprite Cu₂O, by charge", "Local modes of Cl_O–H_i(-2) across hosts"], "method": "Every value is calculated by DFT, and not measured, in the plane-wave PAW program VASP 6.6.1, and is in the meta-GGA r²SCAN unless it's under another method's name. The cell has 72 sites, on the lattice of r²SCAN in our DFT code, with one mean-value k-point, a cutoff of 500 eV and the PAW files Cl_GW, Cu_GW, H_GW and O_GW_new. Its charge has a uniform background, and its forces no correction for that. Each run began with a rough one in PBEsol, from neutral atoms, whose mismatch in charge can set off a BRMIX warning there. The form and spin that it starts from were the lowest at this charge in HSE06, in a search of many sites, shapes and spins in our DFT code, on an earlier build, in which this charge is stable for some Fermi levels. That leaves out states whose carrier spreads into the host's bands. Such a search misses a lower form in about 4% of cases. r²SCAN relaxed that start, and moved the light atom (H#1) by ±0.02 Å along three axes. The other force constants began as the perfect supercell's in r²SCAN, with guessed springs for new bonds. Those that a local mode needs were then calculated, by further moves along it, until at least 95% of it lay along calculated moves. That analysis is by our own code. To compare methods, the screened hybrid HSE06 and the GGAs PBEsol and RPBE were each set to relax the defect in that cell, and to move it there along the highest of those modes, up to three (only the highest of a degenerate set), allowing for a small change in their shape. All keep that one lattice. Each method's own would change its values. There is no dispersion term, spin–orbit coupling, temperature or zero-point expansion of the lattice.", "lab_check": "For modes of H, r²SCAN passed a check against 43 measured lines, mostly stretches, in Si, Ge, III–V and II–VI compounds and oxides. Taking the anharmonic fundamental where one is given, it was 3.3% off on average and 12% at worst, and its changes between defects in one host were 15% off, with the right sign in all 61 that were over 3%. Ten of those stretches have only a harmonic value, which was 5% too high on average. With the same anharmonic shifts, HSE06 was about 4% off (mostly too high), PBEsol 6% (mostly too low) and RPBE 3%. Over both H and heavier atoms, 45 isotope shifts were 4.6% off. Most of the measured lines were read in abstracts, reviews and tables, and no mode in a gap of the host's bands was among them.", "known_error": "In 95 defects in oxides, nitrides and other crystals with wide gaps, a cell of about twice this size changed local modes by 0.5% on average and 2.6% at most, but for one that relaxed otherwise. A 2×2×2 k-mesh changed those of about 120 defects by 0.2% on average and 3% at most. Harder PAW files at 950 eV changed 115 defects' modes by 0.5% on average and 7% at most. Moving every atom changed three defects' by at most 0.2%. A mode near a band's edge can count as local in one cell and not in another, and one can be missed if it's weakly localised, above all in a gap, or if it lies mostly on a displaced neighbour. Under 1,000 cm⁻¹ HSE06's values, which come from its forces, are now and then rough. ", "definitions": "A local mode here lies outside the perfect crystal's phonon bands (over 1% above their top, or in a gap and 2.5% clear of them), and has at least 30% of its kinetic energy on the light atoms and their neighbours. The defect's other atoms may have modes of their own, which are given apart, and only where they were calculated and lie over 2% above the bands. The point group is that of the atoms within about 3 Å of the defect, to 0.05 Å. Modes that it makes degenerate are given as one, at their mean, since the cell's shape and its k-points can split them, and can lower the point group too. Wavenumbers are harmonic unless they're called anharmonic, and are for each element's commonest isotope. Whether a mode shows in infrared absorption or Raman scattering isn't calculated. A light atom's force constants and own wavenumbers are with every other atom held, along its three principal axes, and aren't lines of a spectrum. Its quartiles are those of the wavenumbers among which its kinetic energy along that axis is shared once all atoms move. Inside the host's bands these are rough, since they rest mostly on the perfect crystal's force constants, and are no sharp lines. A small v is a vacancy.", "notes": ["In the search this charge was stable over less than 0.15 eV of Fermi levels in HSE06 and not stable in r²SCAN, so it may not occur in equilibrium.", "In the search r²SCAN preferred a somewhat different structure, so in r²SCAN this one may be metastable."], "structure_in_r²SCAN": {"shape": "One O lies between the sites, with 4 Cu at 1.85 to 2.22 Å. One Cl lies between the sites, with 5 Cu at 2.24 to 2.82 Å and 1 O at 2.81 Å. One H lies between the sites, with 4 Cu at 1.55 to 1.76 Å. A 4-fold site of O is empty, 4.91 Å from the O, 4.77 Å from the Cl and 1.62 Å from the H. A 4-fold site of O is empty, 1.62 Å from the O, 1.50 Å from the Cl and 2.65 Å from the H. The two empty sites are 4.25 Å apart. Of the host's other atoms, these have drawn together: Cu–Cu from 3.00 to 2.49 Å, Cu–Cu from 3.00 to 2.45 Å, Cu–Cu from 3.00 to 2.49 Å, Cu–Cu from 3.00 to 2.35 Å and Cu–Cu from 3.00 to 2.46 Å, and 1 more pairs.", "point_group": "C1", "atoms_Å": {"H#1": "0.000 0.000 0.000", "Cu#2": "0.772 -0.602 1.197", "Cu#3": "-0.997 1.042 0.728", "Cu#4": "0.746 1.090 -1.115", "Cu#5": "-1.114 -0.799 -1.105", "O#6": "1.042 -0.853 3.053", "Cl#7": "-1.363 1.000 2.935"}, "largest_force_left_eV/Å": 0.009}, "electrons_in_r²SCAN": {"net_spin_μB": 0, "least_gap_within_one_spin_at_the_k_point_eV": 0.86, "energies_of_other_net_spins_above_it_unrelaxed_eV": {"2 μB": 0.81}}, "top_of_the_host's_phonon_bands_in_r²SCAN": "648 cm⁻¹, from the force constants of a perfect cell of 120 sites. Those lack the long-range field of the longest longitudinal optical waves, which may lie higher, or in a gap. Without that field a gap among the optical bands can also close, and a mode in it then isn't listed.", "local_modes": [{"r²SCAN_wavenumber_cm⁻¹": 1615, "degeneracy": 1, "lies": "149% above the host's phonon bands", "motion": "It mainly stretches Cu#2–H#1.", "shares_of_its_kinetic_energy": {"H#1": 0.99}, "moves_for_a_longest_of_1": {"H#1": "-0.44 0.37 -0.82"}, "changes_of_bonds_with_those_moves": {"H#1–Cu#2": 1.01, "H#1–Cu#3": -0.14, "H#1–Cu#4": -0.57, "H#1–Cu#5": -0.63}, "direction_of_H#1's_move": "20° from a ⟨111⟩ direction", "isotopes_in_r²SCAN": [{"change": "D in place of H at H#1", "wavenumber_cm⁻¹": 1149, "shift_cm⁻¹": -466.3, "ratio_of_H's_to_D's": 1.406}], "by_method_cm⁻¹": {"r²SCAN": 1615, "HSE06": 1652, "PBEsol": 1575, "RPBE": 1589}, "methods'_range_as_%_of_their_mean": 4.8}, {"r²SCAN_wavenumber_cm⁻¹": 1157, "degeneracy": 1, "lies": "79% above the host's phonon bands", "motion": "It mainly stretches Cu#3–H#1.", "shares_of_its_kinetic_energy": {"H#1": 0.98}, "moves_for_a_longest_of_1": {"H#1": "0.59 -0.57 -0.57"}, "changes_of_bonds_with_those_moves": {"H#1–Cu#3": 1.01, "H#1–Cu#4": -0.27, "H#1–Cu#5": -0.24}, "direction_of_H#1's_move": "1° from a ⟨111⟩ direction", "isotopes_in_r²SCAN": [{"change": "D in place of H at H#1", "wavenumber_cm⁻¹": 828, "shift_cm⁻¹": -329.3, "ratio_of_H's_to_D's": 1.398}], "by_method_cm⁻¹": {"r²SCAN": 1157, "HSE06": 1268, "PBEsol": 1129, "RPBE": 1079}, "methods'_range_as_%_of_their_mean": 16.3}, {"r²SCAN_wavenumber_cm⁻¹": 917, "degeneracy": 1, "lies": "42% above the host's phonon bands", "shares_of_its_kinetic_energy": {"H#1": 0.98}, "moves_for_a_longest_of_1": {"H#1": "-0.67 -0.74 0.03"}, "changes_of_bonds_with_those_moves": {"H#1–Cu#4": 0.79, "H#1–Cu#5": -0.75}, "direction_of_H#1's_move": "3° from a ⟨110⟩ direction", "isotopes_in_r²SCAN": [{"change": "D in place of H at H#1", "no_value": "It then mixes with other modes, or no longer counts as local."}], "by_method_cm⁻¹": {"r²SCAN": 917, "HSE06": 959, "PBEsol": 958, "RPBE": 902}, "methods'_range_as_%_of_their_mean": 6.0}], "light_atoms_in_r²SCAN": [{"atom": "H#1", "neighbours_Å": {"Cu#2": 1.546, "Cu#3": 1.615, "Cu#4": 1.729, "Cu#5": 1.761}, "principal_axes": [{"axis": "-0.44 0.37 -0.82", "force_constant_eV/Å²": 9.56, "own_wavenumber_cm⁻¹": 1606, "quartiles_cm⁻¹": [1610, 1610, 1610]}, {"axis": "-0.60 0.57 0.57", "force_constant_eV/Å²": 4.86, "own_wavenumber_cm⁻¹": 1145, "quartiles_cm⁻¹": [1160, 1160, 1160]}, {"axis": "0.67 0.74 -0.03", "force_constant_eV/Å²": 3.07, "own_wavenumber_cm⁻¹": 909, "quartiles_cm⁻¹": [920, 920, 920]}], "harmonic_zero_point_energy_saved_by_D_meV": 66}], "bonds_by_method_Å": {"H#1–Cu#2": {"r²SCAN": 1.546, "HSE06": 1.547, "PBEsol": 1.56, "RPBE": 1.557}}, "host_crystal": {"primitive_cell_Å": ["4.2470 0.0000 0.0000", "0.0000 4.2470 0.0000", "0.0000 0.0000 4.2470"], "supercell_matrices": {"72 sites": [[2, -1, -1], [-2, -1, -1], [1, 1, -2]]}}, "run_times": ["r²SCAN relaxation, force constants and local modes, in VASP, in the small cell (73 atoms): 7,433 s on 16 vCPUs (AMD EPYC).", "HSE06 relaxation and displacements, in VASP, in the small cell (73 atoms): 7,779 s on 32 vCPUs (AMD EPYC).", "PBEsol relaxation and displacements, in VASP, in the small cell (73 atoms): 1,152 s on 16 vCPUs (AMD EPYC).", "RPBE relaxation and displacements, in VASP, in the small cell (73 atoms): 2,507 s on 16 vCPUs (Intel Xeon).", "r²SCAN single point at another spin, in VASP, in the small cell (73 atoms): 314 s on 16 vCPUs (Intel Xeon)."]}